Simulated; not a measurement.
{"series": "Ordered monolayers: R–NH₂ → RNH₂*; bare AlN(10-10); 3.24 molecules per nm²", "what_changes": "the tail", "about": "These values are gathered from the members' own records, and the series may have further members that aren't given here. A pair of members is compared in the methods that have both. The methods disagree on it if two put it in opposite orders, each by more than any stated margin, and it's otherwise too close to tell if one is within that margin. Signs are counted likewise. A percentage is null where the mean size is within the margin. Agreement between methods doesn't show that they're right.", "quantities": [{"quantity": "the energy of the equation, per molecule, in eV", "methods_and_checks": ["Plane-wave PAW DFT in VASP 6.6.1, at 0 K with no vibrations. rev-vdW-DF2 relaxed the structures, and r²SCAN+rVV10, optB88-vdW and BEEF-vdW are single points on those. These calculations missed our marks against measured monolayers, as their changes of work function are off by 69 to 87%, mostly too negative, and their energies are unchecked. A second, harder search of 55 random layers found a packing over 0.1 eV lower for 3 of them, by up to 0.3 eV (16%). It moved their changes of work function, which depend strongly on the packing, by about 0.14 eV (12%) on average, and by up to 1.6 eV."], "members": [{"member": "R = butyl", "note": "Protons moved as it relaxed. In each cell the molecules have given 1 to the face, where by the equation they give none. The values are of the relaxed structure.", "rev-vdW-DF2": -2.77, "r²SCAN+rVV10": -2.94, "optB88-vdW": -2.96, "BEEF-vdW": -2.51}, {"member": "R = phenyl", "note": "Protons moved as it relaxed. In each cell the molecules have given 1 to the face, where by the equation they give none. The values are of the relaxed structure.", "rev-vdW-DF2": -3.14, "r²SCAN+rVV10": -3.4, "optB88-vdW": -3.33, "BEEF-vdW": -2.73}, {"member": "R = octyl", "note": "Protons moved as it relaxed. In each cell the molecules have given 1 to the face, where by the equation they give none. The values are of the relaxed structure.", "rev-vdW-DF2": -3.09, "r²SCAN+rVV10": -3.25, "optB88-vdW": -3.41, "BEEF-vdW": -2.78}, {"member": "R = 1H,1H,2H,2H-perfluorodecyl", "note": "Protons moved as it relaxed. In each cell the molecules have given 1 to the face, where by the equation they give none. The values are of the relaxed structure.", "rev-vdW-DF2": -3.25, "r²SCAN+rVV10": -3.55, "optB88-vdW": -3.8, "BEEF-vdW": -3.19}, {"member": "R = dodecyl", "note": "Protons moved as it relaxed. In each cell the molecules have given 1 to the face, where by the equation they give none. The values are of the relaxed structure.", "rev-vdW-DF2": -3.42, "r²SCAN+rVV10": -3.56, "optB88-vdW": -3.88, "BEEF-vdW": -3.08}, {"member": "R = octadecyl", "note": "Protons moved as it relaxed. In each cell the molecules have given 1 to the face, where by the equation they give none. The values are of the relaxed structure.", "rev-vdW-DF2": -3.89, "r²SCAN+rVV10": -4.02, "optB88-vdW": -4.55, "BEEF-vdW": -3.46}], "agreement": {"margin": 0.1, "all methods": {"on_each_member's_sign": {"agree": 6, "disagree": 0}, "on_each_pair's_order": {"agree": 13, "disagree": 1, "too_close_to_tell": 1}}, "r²SCAN+rVV10 against rev-vdW-DF2": {"on_each_member's_sign": {"agree": 6, "disagree": 0}, "on_each_pair's_order": {"agree": 13, "disagree": 0, "too_close_to_tell": 2}, "mean_difference": -0.193, "mean_absolute_difference_as_percent_of_the_mean_size": 5.9, "mean_absolute_difference_in_changes_between_members_as_percent_of_their_mean_size": 18.2}, "optB88-vdW against rev-vdW-DF2": {"on_each_member's_sign": {"agree": 6, "disagree": 0}, "on_each_pair's_order": {"agree": 13, "disagree": 0, "too_close_to_tell": 2}, "mean_difference": -0.395, "mean_absolute_difference_as_percent_of_the_mean_size": 12.1, "mean_absolute_difference_in_changes_between_members_as_percent_of_their_mean_size": 53.3}, "BEEF-vdW against rev-vdW-DF2": {"on_each_member's_sign": {"agree": 6, "disagree": 0}, "on_each_pair's_order": {"agree": 13, "disagree": 1, "too_close_to_tell": 1}, "mean_difference": 0.302, "mean_absolute_difference_as_percent_of_the_mean_size": 9.3, "mean_absolute_difference_in_changes_between_members_as_percent_of_their_mean_size": 34.8}}}, {"quantity": "the change of work function, in eV", "methods_and_checks": ["Plane-wave PAW DFT in VASP 6.6.1, at 0 K with no vibrations. rev-vdW-DF2 relaxed the structures, and r²SCAN+rVV10, optB88-vdW and BEEF-vdW are single points on those. These calculations missed our marks against measured monolayers, as their changes of work function are off by 69 to 87%, mostly too negative, and their energies are unchecked. A second, harder search of 55 random layers found a packing over 0.1 eV lower for 3 of them, by up to 0.3 eV (16%). It moved their changes of work function, which depend strongly on the packing, by about 0.14 eV (12%) on average, and by up to 1.6 eV."], "members": [{"member": "R = butyl", "note": "Protons moved as it relaxed. In each cell the molecules have given 1 to the face, where by the equation they give none. The values are of the relaxed structure.", "rev-vdW-DF2": -0.31, "r²SCAN+rVV10": -0.25, "optB88-vdW": -0.29, "BEEF-vdW": -0.18}, {"member": "R = phenyl", "note": "Protons moved as it relaxed. In each cell the molecules have given 1 to the face, where by the equation they give none. The values are of the relaxed structure.", "rev-vdW-DF2": -0.81, "r²SCAN+rVV10": -0.78, "optB88-vdW": -0.8, "BEEF-vdW": -0.7}, {"member": "R = octyl", "note": "Protons moved as it relaxed. In each cell the molecules have given 1 to the face, where by the equation they give none. The values are of the relaxed structure.", "rev-vdW-DF2": -0.36, "r²SCAN+rVV10": -0.29, "optB88-vdW": -0.34, "BEEF-vdW": -0.23}, {"member": "R = 1H,1H,2H,2H-perfluorodecyl", "note": "Protons moved as it relaxed. In each cell the molecules have given 1 to the face, where by the equation they give none. The values are of the relaxed structure.", "rev-vdW-DF2": 0.21, "r²SCAN+rVV10": 0.26, "optB88-vdW": 0.22, "BEEF-vdW": 0.33}, {"member": "R = dodecyl", "note": "Protons moved as it relaxed. In each cell the molecules have given 1 to the face, where by the equation they give none. The values are of the relaxed structure.", "rev-vdW-DF2": -0.35, "r²SCAN+rVV10": -0.29, "optB88-vdW": -0.34, "BEEF-vdW": -0.22}, {"member": "R = octadecyl", "note": "Protons moved as it relaxed. In each cell the molecules have given 1 to the face, where by the equation they give none. The values are of the relaxed structure.", "rev-vdW-DF2": -0.41, "r²SCAN+rVV10": -0.35, "optB88-vdW": -0.39, "BEEF-vdW": -0.28}], "agreement": {"margin": 0.3, "all methods": {"on_each_member's_sign": {"agree": 1, "disagree": 0, "too_close_to_tell": 5}, "on_each_pair's_order": {"agree": 9, "disagree": 0, "too_close_to_tell": 6}}, "r²SCAN+rVV10 against rev-vdW-DF2": {"on_each_member's_sign": {"agree": 2, "disagree": 0, "too_close_to_tell": 4}, "on_each_pair's_order": {"agree": 9, "disagree": 0, "too_close_to_tell": 6}, "mean_difference": 0.055, "mean_absolute_difference_as_percent_of_the_mean_size": 13.5, "mean_absolute_difference_in_changes_between_members_as_percent_of_their_mean_size": 4.3}, "optB88-vdW against rev-vdW-DF2": {"on_each_member's_sign": {"agree": 4, "disagree": 0, "too_close_to_tell": 2}, "on_each_pair's_order": {"agree": 9, "disagree": 0, "too_close_to_tell": 6}, "mean_difference": 0.015, "mean_absolute_difference_as_percent_of_the_mean_size": 3.7, "mean_absolute_difference_in_changes_between_members_as_percent_of_their_mean_size": 1.7}, "BEEF-vdW against rev-vdW-DF2": {"on_each_member's_sign": {"agree": 1, "disagree": 0, "too_close_to_tell": 5}, "on_each_pair's_order": {"agree": 9, "disagree": 0, "too_close_to_tell": 6}, "mean_difference": 0.125, "mean_absolute_difference_as_percent_of_the_mean_size": 30.6, "mean_absolute_difference_in_changes_between_members_as_percent_of_their_mean_size": 2.4}}}]}